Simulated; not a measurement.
{"formula": "Fr2KYCl6", "space_group": "Fm-3m", "property": "effective masses", "method": {"name": "r²SCAN+rVV10 without spin–orbit coupling or phonons, as the bare bands' conductivity masses, averaged over each edge's carriers at 300 K", "program": "The DFT code and BoltzTraP2 26.3.1"}, "notes": ["The distance to the next band is the least at one k-point, among the states within 0.1 eV of the edge.", "Spin–orbit coupling on its heavy atoms can change the masses markedly.", "Spin–orbit coupling splits a degenerate valence top, and in our tests on nine cubic crystals made the holes' density-of-states mass 1.8 times lighter.", "The remaining notes are on the crystal's structure and ground state.", "Nearly all the compounds of Fr from which the hull is built are copies of like elements' compounds, so a missing competing phase is likelier than usual.", "The gap of a halide in r²SCAN+rVV10 is typically 25 to 35% too narrow, by our tests."], "caution": "Some of these results are doubtful; see the notes after them.", "structure": {"cell": {"a": 11.109}, "sites": [["Fr", "8c", 0.25, 0.25, 0.25], ["K", "4a", 0, 0, 0], ["Y", "4b", 0.5, 0.5, 0.5], ["Cl", "24e", 0.2644, 0, 0]], "relaxed_in": "r²SCAN+rVV10", "starting_structure": "a guess, made by putting other elements into another crystal's structure, with its cell estimated from like compounds, by learned potentials and a fit to DFT's volumes"}, "values": {"electron_mass_mₑ": 1.2, "electron_density_of_states_mass_mₑ": 1.5, "effective_density_of_conduction_states_at_300_K_per_cm3": 4.6e+19, "conduction_bottom_at": "Γ", "distance_to_the_next_conduction_band_eV": 0.0, "hole_mass_mₑ": 3.2, "hole_density_of_states_mass_mₑ": 11, "effective_density_of_valence_states_at_300_K_per_cm3": 9.4e+20, "valence_top_at": "Γ", "distance_to_the_next_valence_band_eV": 0.0}, "ground_state": {"method": "r²SCAN+rVV10", "program": "dft", "energy_above_hull_meV_per_atom": 0, "magnetic_order": "none"}, "notes_on_the_results": {"notes": ["Three bands meet at the valence top, to within 5 meV."], "on_the_method": {"known_error": "We have no test on bands as narrow as its holes', whose masses depend strongly on the functional, and whose real carriers often hop as small polarons, while in our tests the electrons' masses of 12 semiconductors were 8% off HSE06's."}}, "run_times": {"this_property": ["r²SCAN+rVV10 single point with band energies, 2 runs (10 atoms, 3×3×3 k-mesh): 13 s (bands at 16 k-points) and 13 s (bands at 14 k-points) on 4 vCPUs (AMD EPYC).", "r²SCAN+rVV10 single point with band energies, 4 runs (10 atoms, 3×3×3 k-mesh): from 8 s (bands at 80 k-points) to 24 s (bands at 320 k-points) on 16 vCPUs, summing to 74 s.", "BoltzTraP2, band interpolation and Boltzmann transport (10 atoms, 11 bands, 166 irreducible k-points): 9 s on 4 vCPUs (Intel Xeon).", "Together these used 22 vCPU-minutes."]}}